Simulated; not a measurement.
{"material": "amorphous Si₆₁La₂₃Al₁₆ oxide", "family": "silicate, aluminate and oxynitride glasses", "design": {"Al": 16, "Mg": 0, "Sr": 0, "La": 23, "Y": 0, "Sc": 0, "Ta": 0, "Ti": 0, "nitrogen": 0}, "nominal_atomic_percent": {"Si": 21.75, "La": 8.2, "Al": 5.7, "O": 64.35}, "method": "One small cell of this glass, which a learned potential quenched from the melt. r²SCAN in the DFT code relaxed the atoms without spin, in a cell whose volume the potential had set, and HSE06 was run on the result. A gap lies between a cell's highest filled and lowest empty levels at Γ, so tail and defect states count. The formation energy is from the elements' crystals and O₂ and N₂ molecules, with no correction. The quench is many orders of magnitude faster than any real melt's, and the glass has no hydrogen or pores, so a deposited film may be denser or lighter. This composition may crystallise or unmix when it is really melted.", "check_against_measurements": "None of these values has been checked against measurements.", "atoms_in_the_cell": {"Al": 5, "La": 7, "O": 52, "Si": 17}, "shows_crystalline_order": false, "formation_energy_ev_per_atom": -3.179, "r2scan_gap_ev": 4.08, "hse06_gap_ev": 5.624, "relaxation": {"converged": true, "steps": 7, "energy_change_ev": -0.102, "largest_force_left_ev_per_angstrom": 0.045}, "structure_from_the_learned_potential": {"cubic_cell_side_angstrom": 10.611, "positions_angstrom": {"Al": [[6.451, 1.191, 9.621], [10.281, 0.769, 2.532], [7.165, 2.689, 6.102], [3.069, 4.741, 9.127], [3.19, 7.071, 2.426]], "La": [[8.404, 4.825, 8.263], [9.817, 8.794, 4.621], [10.308, 1.292, 7.01], [6.95, 6.803, 2.912], [2.817, 2.662, 1.066], [4.955, 1.545, 3.827], [6.856, 8.561, 9.604]], "O": [[4.176, 4.787, 7.734], [2.945, 8.659, 3.022], [3.077, 10.412, 4.949], [10.291, 4.894, 6.959], [4.784, 6.712, 1.674], [9.811, 2.149, 3.548], [8.865, 10.336, 2.422], [1.575, 4.544, 10.366], [8.592, 10.349, 6.096], [2.895, 2.866, 9.043], [8.559, 2.693, 7.122], [5.517, 6.527, 6.041], [2.68, 0.786, 7.365], [4.789, 0.992, 9.125], [6.318, 9.049, 6.773], [2.071, 6.784, 1.174], [0.682, 8.201, 8.433], [0.04, 6.069, 4.544], [6.963, 0.205, 0.387], [1.477, 6.819, 6.396], [3.073, 3.304, 3.289], [7.63, 6.913, 7.593], [6.306, 10.584, 3.031], [10.553, 0.799, 9.119], [7.088, 8.554, 1.503], [1.821, 4.331, 5.422], [0.811, 9.964, 6.123], [0.535, 1.236, 1.08], [2.409, 0.556, 10.034], [0.808, 10.285, 3.384], [3.14, 0.682, 2.532], [5.259, 2.49, 1.578], [2.63, 6.468, 8.789], [8.967, 8.564, 9.61], [4.494, 4.22, 5.175], [4.138, 4.681, 10.591], [6.456, 4.821, 1.27], [6.274, 1.142, 6.139], [7.672, 7.65, 4.993], [6.54, 4.204, 6.745], [10.466, 6.635, 10.404], [0.239, 5.086, 1.938], [7.293, 2.799, 4.361], [6.873, 2.868, 10.028], [3.102, 5.964, 3.75], [7.264, 0.238, 8.374], [6.067, 6.442, 9.918], [9.285, 7.158, 2.76], [7.939, 2.754, 1.81], [8.73, 4.685, 3.399], [0.594, 9.342, 0.157], [2.942, 8.757, 7.211]], "Si": [[0.989, 5.772, 0.615], [2.402, 10.072, 6.414], [10.489, 8.189, 9.84], [7.122, 10.504, 6.786], [5.26, 5.701, 0.459], [6.801, 7.509, 6.359], [9.957, 5.745, 3.108], [0.801, 0.302, 10.369], [8.498, 3.052, 3.304], [1.999, 7.509, 7.777], [5.114, 4.981, 6.505], [3.258, 1.326, 8.818], [2.462, 10.124, 3.387], [0.745, 5.459, 5.911], [6.591, 3.186, 1.001], [7.312, 10.145, 1.86], [3.073, 4.497, 4.359]]}}, "structure_relaxed_by_dft": {"cubic_cell_side_angstrom": 10.611, "positions_angstrom": {"Al": [[6.454, 1.187, 9.64], [10.282, 0.759, 2.518], [7.168, 2.691, 6.125], [3.066, 4.743, 9.121], [3.202, 7.068, 2.391]], "La": [[8.402, 4.841, 8.254], [9.817, 8.803, 4.661], [10.376, 1.356, 7.004], [6.937, 6.798, 2.926], [2.793, 2.683, 1.079], [4.964, 1.513, 3.828], [6.8, 8.58, 9.625]], "O": [[4.172, 4.852, 7.715], [2.888, 8.62, 3.063], [3.071, 10.384, 4.97], [10.341, 4.875, 6.985], [4.81, 6.75, 1.629], [9.813, 2.153, 3.519], [8.878, 10.327, 2.395], [1.566, 4.524, 10.378], [8.601, 10.39, 6.097], [2.902, 2.881, 9.0], [8.555, 2.705, 7.153], [5.536, 6.542, 5.998], [2.67, 0.784, 7.364], [4.792, 0.981, 9.124], [6.355, 9.051, 6.824], [2.102, 6.805, 1.122], [0.622, 8.187, 8.399], [0.032, 6.04, 4.552], [6.942, 0.182, 0.405], [1.485, 6.826, 6.375], [3.044, 3.252, 3.315], [7.665, 6.883, 7.533], [6.348, 10.587, 3.058], [10.568, 0.828, 9.099], [7.089, 8.542, 1.526], [1.848, 4.343, 5.428], [0.8, 9.969, 6.145], [0.541, 1.228, 1.07], [2.407, 0.585, 10.033], [0.801, 10.294, 3.413], [3.158, 0.638, 2.533], [5.232, 2.458, 1.581], [2.556, 6.454, 8.803], [8.922, 8.528, 9.604], [4.512, 4.232, 5.16], [4.139, 4.694, 10.584], [6.427, 4.8, 1.3], [6.273, 1.145, 6.153], [7.658, 7.727, 4.973], [6.536, 4.217, 6.747], [10.483, 6.644, 10.402], [0.279, 5.126, 1.945], [7.31, 2.81, 4.385], [6.855, 2.866, 10.051], [3.118, 5.921, 3.686], [7.286, 0.253, 8.394], [6.148, 6.399, 9.916], [9.278, 7.159, 2.784], [7.893, 2.721, 1.834], [8.741, 4.679, 3.367], [0.559, 9.353, 0.113], [2.916, 8.754, 7.26]], "Si": [[1.014, 5.79, 0.597], [2.39, 10.054, 6.436], [10.451, 8.186, 9.818], [7.14, 10.524, 6.814], [5.28, 5.702, 0.444], [6.81, 7.527, 6.34], [9.966, 5.745, 3.106], [0.803, 0.308, 10.35], [8.488, 3.044, 3.304], [1.96, 7.5, 7.783], [5.119, 5.003, 6.487], [3.26, 1.331, 8.811], [2.453, 10.105, 3.404], [0.761, 5.456, 5.912], [6.556, 3.17, 1.017], [7.322, 10.134, 1.867], [3.087, 4.478, 4.343]]}}, "run_times": ["a learned potential's quench at 7 K/ps in LAMMPS, 4 melts to a run, 4 runs (401 atoms): 3,659 to 3,731 s each on 4 vCPUs (AMD EPYC).", "a learned potential's quench of 6 small cells in LAMMPS (81 atoms): 297 s on 4 vCPUs (AMD EPYC).", "r²SCAN relaxation, 6 runs (79 to 81 atoms): 24 to 92 s each on 16 vCPUs (AMD EPYC, Intel Xeon).", "r²SCAN single point, 6 runs (79 to 81 atoms): 6 to 9 s each on 16 vCPUs (AMD EPYC).", "HSE06 single point, 6 runs (79 to 81 atoms): 12 to 23 s each on 16 vCPUs (AMD EPYC)."]}